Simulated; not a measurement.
{"formula": "Ba4TiRu3O12", "space_group": "R-3m", "property": "lattice thermal conductivity", "of": {"temperature_K": 300}, "method": {"name": "harmonic phonons by finite displacements in r²SCAN", "program": "Our DFT code for the forces and phonopy 4.13 for the interpolation, with our own scripts for the force constants and sums", "known_error": "In our tests of r²SCAN, 11 of 136 crystals with a measured structure had an imaginary mode, and in 7 crystals whose lowest mode was at 20i to 73i cm⁻¹, VASP's lay within 9 cm⁻¹ of it."}, "notes": ["The remaining notes are on the crystal's structure and ground state.", "r²SCAN can choose the wrong magnetic order, or give one to a crystal that really has none."], "caution": "Some of these results are doubtful; see the notes after them.", "structure": {"cell": {"a": 5.729, "c": 28.514}, "sites": [["Ba", "6c", 0, 0, 0.1262], ["Ba", "6c", 0, 0, 0.289], ["Ti", "3a", 0, 0, 0], ["Ru", "3b", 0, 0, 0.5], ["Ru", "6c", 0, 0, 0.4109], ["O", "18h", 0.1556, 0.8444, 0.4547], ["O", "18h", 0.1645, 0.8355, 0.0391]], "relaxed_in": "r²SCAN", "starting_structure": "a guess, made by putting other elements into another crystal's structure, and relaxing or resizing it with learned potentials"}, "values": {"conductivity_W_per_m_K": null}, "ground_state": {"method": "r²SCAN", "program": "our DFT code", "energy_above_hull_meV_per_atom": 3, "magnetic_order": "antiferromagnetic"}, "notes_on_the_results": {"notes": ["No conductivity was calculated, since the Boltzmann equation needs every phonon to be real.", "There are imaginary modes at 2 of the 4 wavevectors that were calculated. The lowest calculated mode is 82i cm⁻¹ at Γ. It has 42% of its kinetic energy on O, 38% on Ti and 17% on Ba, and moves the atoms mostly along c. Ti moves furthest. So the crystal would distort at 0 K, unless zero-point motion prevents it. Heat can make such a structure stable, which harmonic phonons can't show.", "The remaining notes are on the crystal's structure and ground state.", "Without a U, the gap in r²SCAN of a compound with moments on an open d shell can be several times too narrow.", "The ground state leaves out spin–orbit coupling, which is strong on Ru, and can change or remove the moments, and with them the order and any gap."]}, "run_times": {"this_property": ["Our DFT code, r²SCAN single point, 67 runs (spin-polarised): from 44 s (20 atoms, 256 k-points) to 4.5 min (40 atoms, 128 k-points) on 16 vCPUs, summing to 3.3 h.", "Our DFT code, PBEsol+U single point, 6 runs (20 atoms, spin-polarised): from 11 s to 29 s (both of those: 32 k-points) on 4 vCPUs (AMD EPYC), summing to 2.0 min.", "Our DFT code, PBEsol+U single point (20 atoms, 192 k-points, spin-polarised): 57 s on 16 vCPUs (AMD EPYC).", "Our DFT code, PBEsol+U search for the lowest filling of the orbitals, 3 runs (20 atoms, spin-polarised, light settings): from 22 s (15 k-points) to 3.1 min (16 k-points) on 4 vCPUs (AMD EPYC), summing to 5.1 min.", "Our DFT code, PBEsol+U relaxation, 4 runs (20 atoms, spin-polarised): from 40 s (75 k-points, 12 steps) to 98 s (64 k-points, 26 steps) on 16 vCPUs (AMD EPYC), summing to 3.9 min.", "Our DFT code, PBEsol+U single point with band energies, 3 runs (20 atoms, 192 k-points, spin-polarised): from 27 s (bands at 17 k-points) to 48 s (bands at 164 k-points) on 16 vCPUs (AMD EPYC), summing to 2.0 min.", "Our DFT code, PBEsol+U DFPT permittivity and Born charges with their ground state (20 atoms, 192 k-points, further k-points of its own for the field's response, spin-polarised): 11 min on 16 vCPUs (AMD EPYC).", "phonopy, phonon spectrum and thermal properties from given force constants (20 atoms): 15 s on 4 vCPUs (Intel Xeon).", "phonopy, phonon density of states from given force constants (20 atoms): 7 s on 4 vCPUs (Intel Xeon).", "Together these used 59 vCPU-hours."]}}